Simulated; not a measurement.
{"material": "amorphous Al₆₂Si₃₁Ta₇ oxide", "family": "silicate, aluminate and oxynitride glasses", "design": {"Al": 62, "Mg": 0, "Sr": 0, "La": 0, "Y": 0, "Sc": 0, "Ta": 7, "Ti": 0, "nitrogen": 0}, "nominal_atomic_percent": {"Al": 22.75, "Si": 11.38, "Ta": 2.57, "O": 63.3}, "method": "One small cell of this glass, which a learned potential quenched from the melt. r²SCAN in the DFT code relaxed the atoms without spin, in a cell whose volume the potential had set, and HSE06 was run on the result. A gap lies between a cell's highest filled and lowest empty levels at Γ, so tail and defect states count. The formation energy is from the elements' crystals and O₂ and N₂ molecules, with no correction. The quench is many orders of magnitude faster than any real melt's, and the glass has no hydrogen or pores, so a deposited film may be denser or lighter. This composition may crystallise or unmix when it is really melted.", "check_against_measurements": "None of these values has been checked against measurements.", "atoms_in_the_cell": {"Al": 18, "O": 50, "Si": 9, "Ta": 2}, "shows_crystalline_order": false, "formation_energy_ev_per_atom": -3.042, "r2scan_gap_ev": 4.821, "hse06_gap_ev": 5.938, "relaxation": {"converged": true, "steps": 4, "energy_change_ev": -0.074, "largest_force_left_ev_per_angstrom": 0.063}, "structure_from_the_learned_potential": {"cubic_cell_side_angstrom": 10.093, "positions_angstrom": {"Al": [[5.324, 9.427, 9.113], [5.594, 4.412, 7.569], [4.426, 8.135, 3.849], [8.022, 2.05, 4.441], [7.804, 6.693, 2.776], [7.716, 0.865, 0.167], [6.333, 6.83, 5.589], [5.195, 6.533, 0.842], [7.357, 7.847, 8.74], [7.394, 4.278, 2.189], [3.566, 5.343, 5.589], [8.047, 4.612, 5.298], [6.873, 9.563, 6.158], [0.338, 4.872, 2.711], [10.061, 9.135, 6.331], [8.924, 1.749, 7.305], [6.875, 9.524, 3.277], [2.744, 5.102, 8.758]], "O": [[4.61, 2.063, 2.642], [1.909, 7.982, 0.648], [6.396, 5.762, 1.885], [7.856, 8.352, 2.49], [9.15, 4.365, 9.187], [7.888, 2.099, 8.784], [0.497, 1.966, 7.706], [5.817, 7.584, 9.678], [5.104, 9.522, 2.734], [3.98, 5.195, 7.411], [6.498, 4.587, 9.055], [6.115, 8.496, 4.715], [3.526, 5.863, 0.211], [3.819, 3.914, 4.579], [3.683, 8.836, 8.682], [6.875, 0.792, 1.804], [0.795, 0.046, 5.226], [0.825, 8.914, 7.878], [9.997, 7.574, 5.548], [4.047, 7.22, 2.168], [0.793, 3.329, 1.975], [9.291, 1.612, 3.357], [1.408, 0.027, 2.568], [8.573, 0.026, 6.784], [4.589, 6.648, 4.98], [5.526, 0.115, 7.295], [7.598, 6.228, 4.457], [9.395, 0.844, 0.616], [7.412, 3.598, 3.808], [3.037, 9.024, 4.359], [8.837, 5.373, 2.134], [1.925, 5.808, 5.771], [6.879, 7.902, 7.006], [8.406, 2.842, 5.987], [5.342, 2.728, 7.507], [9.92, 4.984, 4.451], [4.731, 1.528, 5.268], [9.486, 5.398, 6.821], [7.519, 3.153, 0.892], [1.193, 5.909, 8.706], [1.877, 0.924, 9.686], [1.631, 5.942, 2.306], [6.576, 5.118, 6.31], [7.179, 9.567, 9.304], [4.818, 0.527, 0.265], [3.086, 1.338, 7.408], [8.814, 6.97, 8.932], [2.433, 3.418, 8.943], [2.464, 1.657, 4.107], [7.191, 0.543, 4.648]], "Si": [[7.737, 3.635, 9.447], [0.37, 6.052, 5.614], [2.644, 6.733, 1.398], [1.934, 2.014, 8.393], [1.956, 0.079, 4.147], [3.916, 2.375, 4.133], [5.208, 0.78, 1.806], [9.707, 5.718, 8.458], [4.63, 1.463, 6.889]], "Ta": [[0.36, 1.499, 1.977], [2.003, 9.16, 9.257]]}}, "structure_relaxed_by_dft": {"cubic_cell_side_angstrom": 10.093, "positions_angstrom": {"Al": [[5.306, 9.433, 9.111], [5.592, 4.397, 7.564], [4.42, 8.157, 3.881], [8.011, 2.053, 4.436], [7.812, 6.713, 2.77], [7.732, 0.871, 0.172], [6.331, 6.823, 5.586], [5.19, 6.526, 0.842], [7.365, 7.851, 8.756], [7.409, 4.289, 2.183], [3.563, 5.347, 5.584], [8.049, 4.628, 5.294], [6.863, 9.554, 6.16], [0.344, 4.868, 2.714], [10.091, 9.136, 6.338], [8.939, 1.741, 7.302], [6.87, 9.525, 3.277], [2.743, 5.094, 8.751]], "O": [[4.61, 2.057, 2.641], [1.904, 7.975, 0.658], [6.4, 5.762, 1.881], [7.834, 8.363, 2.467], [9.154, 4.354, 9.175], [7.883, 2.095, 8.78], [0.503, 1.962, 7.718], [5.812, 7.585, 9.68], [5.102, 9.531, 2.75], [3.983, 5.186, 7.41], [6.503, 4.574, 9.045], [6.122, 8.493, 4.723], [3.526, 5.865, 0.208], [3.826, 3.914, 4.58], [3.67, 8.825, 8.657], [6.866, 0.788, 1.793], [0.789, 0.073, 5.232], [0.842, 8.912, 7.892], [10.0, 7.581, 5.558], [4.049, 7.219, 2.166], [0.767, 3.329, 1.983], [9.268, 1.587, 3.335], [1.404, 0.048, 2.584], [8.583, 0.017, 6.782], [4.596, 6.646, 4.973], [5.52, 0.119, 7.294], [7.598, 6.239, 4.449], [9.415, 0.856, 0.596], [7.417, 3.602, 3.802], [3.028, 9.037, 4.385], [8.845, 5.394, 2.127], [1.925, 5.813, 5.772], [6.886, 7.897, 7.016], [8.414, 2.838, 5.98], [5.331, 2.718, 7.49], [9.919, 5.0, 4.453], [4.717, 1.517, 5.258], [9.483, 5.4, 6.821], [7.538, 3.157, 0.89], [1.195, 5.908, 8.704], [1.903, 0.907, 9.688], [1.647, 5.944, 2.321], [6.574, 5.115, 6.308], [7.163, 9.574, 9.307], [4.796, 0.522, 0.27], [3.079, 1.324, 7.402], [8.811, 6.954, 8.938], [2.446, 3.41, 8.945], [2.454, 1.678, 4.104], [7.191, 0.543, 4.652]], "Si": [[7.742, 3.626, 9.446], [0.37, 6.05, 5.622], [2.649, 6.733, 1.401], [1.95, 2.004, 8.398], [1.954, 0.101, 4.156], [3.909, 2.377, 4.132], [5.202, 0.773, 1.804], [9.707, 5.708, 8.455], [4.616, 1.454, 6.875]], "Ta": [[0.354, 1.504, 1.98], [2.005, 9.152, 9.267]]}}, "run_times": ["a learned potential's quench at 7 K/ps in LAMMPS, 4 melts to a run, 4 runs (398 to 403 atoms): 2,643 to 5,049 s each on 4 vCPUs (AMD EPYC, Intel Xeon).", "a learned potential's quench of 6 small cells in LAMMPS (79 atoms): 306 s on 4 vCPUs (AMD EPYC).", "r²SCAN relaxation, 6 runs (79 atoms): 18 to 48 s each on 16 vCPUs (AMD EPYC).", "r²SCAN single point, 6 runs (79 atoms): 6 to 20 s each on 16 vCPUs (AMD EPYC, Intel Xeon).", "HSE06 single point, 6 runs (79 atoms): 11 to 34 s each on 16 vCPUs (AMD EPYC, Intel Xeon)."]}